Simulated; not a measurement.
{"series": "Adsorption of the compounds MCl4 on α-cristobalite SiO₂(101) with 4.9 OCH₃ per nm², beyond DFT", "what_changes": "the central atom M", "about": "These values are gathered from the members' own records, and the series may have further members that aren't given here. A pair of members is compared in the methods that have both. The methods disagree on it if two put it in opposite orders, each by more than any stated margin, and it's otherwise too close to tell if one is within that margin. Signs are counted likewise. A percentage is null where the mean size is within the margin. Agreement between methods doesn't show that they're right.", "quantities": [{"quantity": "adsorption energy, in eV", "methods_and_checks": ["Plane-wave PAW DFT, with one adsorbate in a periodic slab's cell. A learned potential proposed the poses, r²SCAN+rVV10 relaxed the best, and the other functionals took its lowest structure, which they relaxed again on metals and left as it was elsewhere, so another form may be lower in them. Each value is for the lowest structure found in which the adsorbate stays whole, counted from the clean slab and the free adsorbate, and is negative for binding. A member that reacted in every start, or in effect in its lowest structure, is missing. Reactions weren't searched for and no barrier was calculated, so a member with no remark on a lower product may be only metastable too. Members can also differ in their cell, as each one's coverage shows, and unlike surfaces in their slab's thickness and in how fully they're ended. The methods beyond DFT are single points on r²SCAN+rVV10's structures. The RPA takes the whole slab and PBEsol's orbitals, and rSE adds renormalised single excitations. A CCSD(T)-corrected value is RPA+rSE's on the slab, or failing that r²SCAN+rVV10's, plus CCSD(T)'s difference from it on a capped cluster."], "members": [{"member": "SiCl4", "note": "0.6 per nm²; no bond to the surface; the search also met a lower product of a reaction, at -1.21 eV in r²SCAN+rVV10; in r²SCAN+rVV10 its class is unchecked against measurements; its own record has a doubt; in CCSD(T) its class is unchecked against measurements", "CCSD(T)-corrected": -0.36, "RPA+rSE": -0.36, "RPA": -0.21, "r²SCAN+rVV10": -0.39, "rev-vdW-DF2": -0.29, "RPBE-D3": -0.31, "HSE06-D3": -0.43, "ωB97M-V": -0.43}, {"member": "HfCl4", "note": "0.6 per nm²; Hf bonded to the surface's O at 2.28 Å; in r²SCAN+rVV10 its class is unchecked against measurements; its own record has a doubt; in CCSD(T) its class is unchecked against measurements", "CCSD(T)-corrected": -1.1, "RPA+rSE": -1.17, "RPA": -0.81, "r²SCAN+rVV10": -1.07, "rev-vdW-DF2": -0.74, "RPBE-D3": -0.54, "HSE06-D3": -1.06, "ωB97M-V": -1.22}], "agreement": {"margin": 0.05, "all methods": {"on_each_member's_sign": {"agree": 2, "disagree": 0}, "on_each_pair's_order": {"agree": 1, "disagree": 0}}, "RPA+rSE against CCSD(T)-corrected": {"on_each_member's_sign": {"agree": 2, "disagree": 0}, "on_each_pair's_order": {"agree": 1, "disagree": 0}, "mean_difference": -0.035, "mean_absolute_difference_as_percent_of_the_mean_size": 4.8, "mean_absolute_difference_in_changes_between_members_as_percent_of_their_mean_size": 9.5}, "RPA against CCSD(T)-corrected": {"on_each_member's_sign": {"agree": 2, "disagree": 0}, "on_each_pair's_order": {"agree": 1, "disagree": 0}, "mean_difference": 0.22, "mean_absolute_difference_as_percent_of_the_mean_size": 30.1, "mean_absolute_difference_in_changes_between_members_as_percent_of_their_mean_size": 18.9}, "r²SCAN+rVV10 against CCSD(T)-corrected": {"on_each_member's_sign": {"agree": 2, "disagree": 0}, "on_each_pair's_order": {"agree": 1, "disagree": 0}, "mean_difference": 0.0, "mean_absolute_difference_as_percent_of_the_mean_size": 4.1, "mean_absolute_difference_in_changes_between_members_as_percent_of_their_mean_size": 8.1}, "rev-vdW-DF2 against CCSD(T)-corrected": {"on_each_member's_sign": {"agree": 2, "disagree": 0}, "on_each_pair's_order": {"agree": 1, "disagree": 0}, "mean_difference": 0.215, "mean_absolute_difference_as_percent_of_the_mean_size": 29.5, "mean_absolute_difference_in_changes_between_members_as_percent_of_their_mean_size": 39.2}, "RPBE-D3 against CCSD(T)-corrected": {"on_each_member's_sign": {"agree": 2, "disagree": 0}, "on_each_pair's_order": {"agree": 1, "disagree": 0}, "mean_difference": 0.305, "mean_absolute_difference_as_percent_of_the_mean_size": 41.8, "mean_absolute_difference_in_changes_between_members_as_percent_of_their_mean_size": 68.9}, "HSE06-D3 against CCSD(T)-corrected": {"on_each_member's_sign": {"agree": 2, "disagree": 0}, "on_each_pair's_order": {"agree": 1, "disagree": 0}, "mean_difference": -0.015, "mean_absolute_difference_as_percent_of_the_mean_size": 7.5, "mean_absolute_difference_in_changes_between_members_as_percent_of_their_mean_size": 14.9}, "ωB97M-V against CCSD(T)-corrected": {"on_each_member's_sign": {"agree": 2, "disagree": 0}, "on_each_pair's_order": {"agree": 1, "disagree": 0}, "mean_difference": -0.095, "mean_absolute_difference_as_percent_of_the_mean_size": 13.0, "mean_absolute_difference_in_changes_between_members_as_percent_of_their_mean_size": 6.8}}}]}